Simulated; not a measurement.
{"material": "P6₃/mmc K₃Sb(0001) on Pnma GdAlO₃(110)", "family": "junctions of semiconductors and insulators", "design": {"substrate": "GdAlO3", "film": "K3Sb", "fit": 1}, "method": "One abrupt interface between two stoichiometric slabs in vacuum, at 0 K, with the film strained to the substrate. Indices are on the axes of each space group's standard setting. Each crystal was relaxed beforehand in r²SCAN+rVV10 in VASP. The learned potential PET-MAD ranked its faces and endings, and with D3 chose the arrangement, and but for magnetic metals and some other magnets set the film's thinning and inner displacements and each slab's far face, which DFT holds as they are. r²SCAN+rVV10 in our DFT code (PAW, 480 eV, dipole correction) relaxed up to 6 Å on each side of the interface, and the same atoms of each slab alone, for up to three pairs of endings. The values are those of the pair with the highest work of separation less the cost of its two cuts, which is the potential's less what the bare slabs gain in DFT. Band edges are those of the unstrained bulk crystals in HSE06, plus any spin–orbit shift from r²SCAN in VASP, lined up by the atoms' potentials in each slab's middle, and followed to the interface along any field there.", "check_against_measurements": {"summary": "The valence offsets were compared with published measurements on 103 pairs, whatever face was measured, and the conduction offsets on 40, many of them derived from measured gaps. They were 0.91 and 0.93 eV off (root mean square). Half of the valence offsets were within 0.38 eV, but 19 missed by over 1 eV, and the worst by 3.9 eV. Sorted afterwards, those with a face that is said to be made neutral by a partly filled plane, or with a warning of a field, did no better than predicting no change, and those with a gap of over 6 eV were about 1.2 eV off. The work and the dipole are unchecked. About a fifth of the library was added after this comparison: most of its magnets, ordered alloys and semimetals, every crystal of over 24 atoms, and those with Pr, Nd or a noble gas.", "properties": {"valence offset": {"bar": "missed, with a mean error in a change of 0.92 eV, against a bar of 0.35 and 1.76 for predicting no change", "least_change_taken_as_resolved": "0.95 eV"}, "conduction offset": {"bar": "missed, with a mean error in a change of 0.70 eV, against a bar of 0.35 and 1.42 for predicting no change", "least_change_taken_as_resolved": "0.95 eV"}}}, "known_limit": "Where our DFT code holds a lanthanide's 4f shell in the core, it uses pslibrary's PAW files with an added f projector. That projector was set by agreement with VASP, so a repeat in VASP isn't wholly independent.", "warnings": ["The 4f electrons of Gd are held in the core, as for a trivalent atom, by pslibrary's PAW files with an added f projector that was set by agreement with VASP.", "Nothing tests how far the two crystals would react in time, or whether this interface could be grown. Other faces, endings or oxygen contents can give very different values."], "caution": "Some of these results are doubtful; see the notes after them.", "substrate": {"formula": "GdAlO3", "space_group": "Pnma", "lattice_lengths_A": [5.278, 7.403, 5.214], "face": "(110)", "cells_in_the_ending": 1, "outer_planes_before_relaxing": "GdO₂, O at 0.5 Å, Al₂ at 1.2 Å, GdO₂ at 2.1 Å (the cut goes through a plane of Gd₂O₄, and leaves it partly filled, with GdO₂)", "on_the_relaxed_bare_face": "each element's outermost atom lies at a depth of 0.0 Å for O, 0.2 Å for Gd and 1.4 Å for Al", "hse06_gap_eV": 6.84, "r2scan_rvv10_gap_without_spin_orbit_coupling_eV": 5.81, "spin_orbit_coupling_included": true, "bare_ionisation_energy_eV": 7.42, "bare_electron_affinity_eV": 0.58}, "film": {"formula": "K3Sb", "space_group": "P6_3/mmc", "lattice_lengths_A": [6.03, 6.03, 10.693], "face": "(0001)", "cells_in_the_ending": 1, "outer_planes_before_relaxing": "K, KSb at 1.8 Å", "on_the_relaxed_bare_face": "each element's outermost atom lies at a depth of 0.0 Å for K and 1.8 Å for Sb", "note": "The lattice lengths are the unstrained crystal's, and the bare levels the strained film's.", "hse06_gap_eV": 0.87, "r2scan_rvv10_gap_without_spin_orbit_coupling_eV": 0.79, "spin_orbit_coupling_included": true, "bare_ionisation_energy_eV": 2.46, "bare_electron_affinity_eV": 1.59}, "fit": "3 cells of K₃Sb(0001) on 2 of GdAlO₃(110), with [01-10] along [001], in 94.8 Å² and 240 atoms; the film is strained by +0.5% and −0.1% in the plane and +0.1% along its normal", "values": {"valence_offset_eV": 4.14, "conduction_offset_eV": -1.82, "work_of_separation_J_per_m2": 0.84, "shortest_distance_across_A": 2.51, "interface_dipole_eV": -0.81, "alignment": "straddling (type I), with the lower conduction edge in K₃Sb and the higher valence edge in K₃Sb"}, "standard_errors": {}, "definitions": {"valence_offset_eV": "The film's valence edge less the substrate's.", "conduction_offset_eV": "The film's conduction edge less the substrate's.", "work_of_separation_J_per_m2": "The energy to part the interface into two relaxed slabs, with the film still strained.", "shortest_distance_across_A": "The shortest distance between an atom of the substrate and one of the film.", "interface_dipole_eV": "How far joining raises the film's levels against the substrate's, from where a common vacuum level puts them."}, "search": ["the learned potential PET-MAD, with D3's dispersion, relaxed 32 placings of 2 pairs of endings, and has a work of separation of 0.89 J/m² for this one", "GdAlO₃ ends, before relaxing and in one cell of its face, in GdO₂, O at 0.5 Å, Al₂ at 1.2 Å, GdO₂ at 2.1 Å (the cut goes through a plane of Gd₂O₄, and leaves it partly filled, with GdO₂)", "K₃Sb ends, before relaxing and in one cell of its face, in K, KSb at 1.8 Å", "the potential has no spin, and was given Y in place of Gd"], "other_endings": ["in the same DFT with GdAlO₃ ending in GdO₂, O at 0.4 Å, Al₂ at 1.1 Å, GdO₂ at 2.0 Å (the cut goes through a plane of Gd₂O₅, and leaves it partly filled, with GdO₂), which ranks 0.08 J/m² behind: valence offset +3.99 eV, conduction offset −1.98 eV, dipole −1.09 eV and work of separation 0.72 J/m², with a bare ionisation energy of 7.55 eV for GdAlO₃ and K–O nearest across (its joined cell's furthest atom, of K, moved 1.15 Å; less sure, for an unsettled relaxation)"], "bonding": "shortest distance across 2.51 Å (K–O, the film's atom first); contacts within 1.17 times their covalent radii and 0.7 Å of both atoms' shortest: K–O 9.5 per nm² at 2.51–3.11 Å, Sb–Gd 2.1 per nm² at 3.11–3.24 Å, K–Gd 1.1 per nm² at 3.43 Å", "structure": {"cell_A": [[-10.429, 0.0, 0.0], [-5.214, -9.092, 0.0], [0.0, 0.0, 60.48]], "symbols": "Gd O O O Al Al O Gd O O O O Gd O Al Al O Gd O O O O Gd O Al Al O Gd O O O O Gd O Al Al O Gd O O O O Gd O Al Al O Gd O O O O Gd O Al Al O Gd O O O O Gd O Al Al O Gd O O O O Gd O Al Al O Gd O O O O Gd O Al Al O O O Gd Gd O O O Al Al O Gd O O O O Gd O Al Al O Gd O O O O Gd O Al Al O Gd O O O O Gd O Al Al O Gd O O O O Gd O Al Al O Gd O O O O Gd O Al Al O Gd O O O O Gd O Al Al O Gd O O O O Gd O Al Al O Gd O O O O Gd O Al Al O O O Gd K K Sb K K K Sb K K K Sb K K K Sb K K K Sb K K K Sb K K K Sb K K K Sb K K K Sb K K K Sb K K K Sb K K K Sb K K K Sb K K K Sb K K K Sb K", "substrate_atoms": 180, "positions_from_the_learned_potential_A": [[-7.66, -7.48, 7.51], [-8.04, -0.49, 7.29], [-5.46, -7.51, 7.69], [-6.91, -5.36, 7.9], [-10.58, -5.94, 8.68], [-7.85, -1.36, 8.74], [-8.86, -6.85, 9.29], [-10.33, -8.76, 9.51], [-9.97, -4.43, 9.49], [-6.82, -2.53, 9.56], [-9.35, -1.68, 9.63], [-7.34, -9.0, 9.75], [-7.77, -4.61, 9.77], [-6.27, -6.62, 10.12], [-7.8, -7.45, 10.78], [-10.44, -2.93, 10.54], [-9.31, -8.36, 11.45], [-7.88, -1.31, 11.65], [-8.25, -5.9, 11.72], [-6.32, -4.06, 11.71], [-8.94, -3.3, 11.77], [-5.65, -1.48, 11.84], [-5.25, -6.05, 12.02], [-6.74, -8.1, 12.18], [-10.44, -9.0, 12.85], [-7.82, -4.43, 12.81], [-8.94, -0.8, 13.59], [-10.38, -2.81, 13.74], [-10.03, -7.44, 13.85], [-6.7, -5.57, 13.9], [-9.31, -4.86, 13.93], [-7.42, -2.99, 13.98], [-7.77, -7.61, 14.09], [-6.33, -0.53, 14.24], [-7.82, -1.43, 14.99], [-10.43, -5.98, 14.99], [-9.31, -2.33, 15.74], [-7.87, -4.35, 15.89], [-8.22, -8.97, 16.0], [-6.33, -7.1, 16.04], [-8.94, -6.39, 16.08], [-5.61, -4.52, 16.13], [-5.26, -0.05, 16.24], [-6.7, -2.06, 16.39], [-10.43, -2.96, 17.14], [-7.82, -7.51, 17.14], [-8.94, -3.86, 17.88], [-10.38, -5.88, 18.04], [-10.03, -1.41, 18.15], [-6.7, -8.63, 18.19], [-9.31, -7.92, 18.23], [-7.42, -6.05, 18.28], [-7.77, -1.58, 18.39], [-6.33, -3.6, 18.54], [-7.82, -4.5, 19.29], [-10.43, -9.04, 19.29], [-9.31, -5.4, 20.03], [-7.87, -7.41, 20.19], [-8.22, -2.94, 20.3], [-6.33, -1.07, 20.34], [-8.94, -0.36, 20.38], [-5.61, -7.58, 20.43], [-5.26, -3.11, 20.54], [-6.7, -5.13, 20.69], [-10.42, -6.03, 21.42], [-7.82, -1.48, 21.45], [-8.9, -6.91, 22.1], [-10.41, -8.96, 22.23], [-10.01, -4.49, 22.53], [-6.7, -2.58, 22.5], [-9.33, -1.89, 22.62], [-7.42, -0.02, 22.59], [-7.75, -4.61, 22.56], [-6.29, -6.66, 22.85], [-7.82, -7.56, 23.5], [-10.48, -3.0, 23.77], [-9.4, -8.37, 24.13], [-7.84, -1.33, 24.46], [-8.25, -5.96, 24.44], [-6.29, -4.17, 24.5], [-8.88, -3.41, 24.9], [-5.64, -1.46, 24.84], [-5.4, -6.29, 24.91], [-6.83, -8.19, 25.03], [-10.32, -8.9, 25.58], [-7.7, -4.58, 25.44], [-8.87, -0.77, 26.29], [-10.07, -7.24, 26.53], [-6.96, -5.49, 26.7], [-7.97, -7.5, 27.06], [-12.88, -7.48, 7.51], [-2.82, -0.49, 7.29], [-10.67, -7.51, 7.69], [-12.12, -5.36, 7.9], [-5.37, -5.94, 8.68], [-2.63, -1.36, 8.74], [-14.08, -6.85, 9.29], [-5.11, -8.76, 9.51], [-4.75, -4.43, 9.49], [-1.61, -2.53, 9.56], [-4.14, -1.68, 9.63], [-12.55, -9.0, 9.75], [-12.99, -4.61, 9.77], [-11.48, -6.62, 10.12], [-13.02, -7.45, 10.78], [-5.23, -2.93, 10.54], [-14.53, -8.36, 11.45], [-2.66, -1.31, 11.65], [-13.47, -5.9, 11.72], [-11.53, -4.06, 11.71], [-3.73, -3.3, 11.77], [-10.87, -1.48, 11.84], [-10.47, -6.05, 12.02], [-11.96, -8.1, 12.18], [-5.23, -9.0, 12.85], [-2.61, -4.43, 12.81], [-3.73, -0.8, 13.59], [-5.16, -2.81, 13.74], [-4.82, -7.44, 13.85], [-11.92, -5.57, 13.9], [-4.1, -4.86, 13.93], [-2.21, -2.99, 13.98], [-12.99, -7.61, 14.09], [-1.12, -0.53, 14.24], [-2.61, -1.43, 14.99], [-5.21, -5.98, 14.99], [-4.1, -2.33, 15.74], [-2.66, -4.35, 15.89], [-13.43, -8.97, 16.0], [-11.55, -7.1, 16.04], [-3.73, -6.39, 16.08], [-10.83, -4.52, 16.13], [-0.05, -0.05, 16.24], [-1.49, -2.06, 16.39], [-5.21, -2.96, 17.14], [-13.04, -7.51, 17.14], [-3.73, -3.86, 17.88], [-5.16, -5.88, 18.04], [-4.82, -1.41, 18.15], [-11.92, -8.63, 18.19], [-14.53, -7.92, 18.23], [-12.64, -6.05, 18.28], [-2.56, -1.58, 18.39], [-11.55, -3.6, 18.54], [-2.61, -4.5, 19.29], [-5.21, -9.04, 19.29], [-4.1, -5.4, 20.03], [-13.09, -7.41, 20.19], [-3.0, -2.94, 20.3], [-1.12, -1.07, 20.34], [-3.73, -0.36, 20.38], [-10.83, -7.58, 20.43], [-10.48, -3.11, 20.54], [-11.92, -5.13, 20.69], [-5.19, -6.02, 21.43], [-2.6, -1.49, 21.47], [-14.13, -6.95, 22.08], [-5.16, -8.94, 22.23], [-4.77, -4.4, 22.39], [-11.92, -2.65, 22.53], [-4.09, -1.86, 22.6], [-2.17, -0.03, 22.58], [-13.02, -4.62, 22.58], [-11.57, -6.69, 22.81], [-13.1, -7.54, 23.53], [-5.18, -2.97, 23.7], [-14.64, -8.41, 24.18], [-2.76, -1.26, 24.54], [-13.62, -5.96, 24.39], [-11.54, -4.27, 24.77], [-3.65, -3.38, 24.86], [-11.02, -1.57, 24.88], [-10.44, -6.18, 24.62], [-12.03, -8.18, 25.09], [-10.38, -0.02, 25.55], [-13.09, -4.7, 25.54], [-3.64, -0.47, 26.45], [-5.03, -7.69, 26.71], [-13.14, -5.65, 26.98], [-13.29, -7.93, 27.04], [-9.59, -3.36, 53.19], [-11.32, -6.4, 51.41], [-7.83, -6.39, 51.46], [-9.6, -3.37, 49.62], [-7.85, -6.39, 47.85], [-11.33, -6.39, 46.06], [-9.59, -3.36, 46.06], [-7.85, -6.39, 44.28], [-9.59, -3.36, 42.5], [-11.33, -6.39, 40.71], [-7.85, -6.39, 40.71], [-9.59, -3.36, 38.92], [-7.85, -6.39, 37.15], [-11.33, -6.39, 35.36], [-9.59, -3.36, 35.36], [-7.85, -6.39, 33.57], [-9.95, -3.74, 31.66], [-11.24, -6.04, 29.01], [-7.9, -6.45, 30.13], [-10.01, -2.79, 27.46], [-4.37, -0.33, 53.19], [-6.11, -3.37, 51.41], [-2.62, -3.36, 51.46], [-4.38, -0.34, 49.62], [-2.63, -3.36, 47.85], [-6.11, -3.36, 46.06], [-4.37, -0.33, 46.06], [-2.63, -3.36, 44.28], [-4.37, -0.33, 42.5], [-6.11, -3.36, 40.71], [-2.63, -3.36, 40.71], [-4.37, -0.33, 38.92], [-2.63, -3.36, 37.15], [-6.11, -3.36, 35.36], [-4.37, -0.33, 35.36], [-2.63, -3.36, 33.57], [-4.41, -0.12, 31.36], [-6.38, -3.22, 30.83], [-2.76, -3.26, 30.23], [-4.88, -2.43, 27.51], [-4.37, -6.39, 53.19], [-0.89, -0.34, 51.41], [-7.83, -0.33, 51.46], [-4.38, -6.4, 49.62], [-7.85, -0.33, 47.85], [-0.9, -0.33, 46.06], [-4.37, -6.39, 46.06], [-7.85, -0.33, 44.28], [-4.37, -6.39, 42.5], [-0.9, -0.33, 40.71], [-7.85, -0.33, 40.71], [-4.37, -6.39, 38.92], [-7.85, -0.33, 37.15], [-0.9, -0.33, 35.36], [-4.37, -6.39, 35.36], [-7.85, -0.33, 33.57], [-3.99, -6.39, 31.77], [-0.81, -0.33, 30.17], [-7.7, -0.05, 29.89], [-4.93, -5.71, 28.55]], "relaxed_positions_A": [[-7.66, -7.48, 7.51], [-8.04, -0.49, 7.29], [-5.46, -7.51, 7.69], [-6.91, -5.36, 7.9], [-10.58, -5.94, 8.68], [-7.85, -1.36, 8.74], [-8.86, -6.85, 9.29], [-10.33, -8.76, 9.51], [-9.97, -4.43, 9.49], [-6.82, -2.53, 9.56], [-9.35, -1.68, 9.63], [-7.34, -9.0, 9.75], [-7.77, -4.61, 9.77], [-6.27, -6.62, 10.12], [-7.8, -7.45, 10.78], [-10.44, -2.93, 10.54], [-9.31, -8.36, 11.45], [-7.88, -1.31, 11.65], [-8.25, -5.9, 11.72], [-6.32, -4.06, 11.71], [-8.94, -3.3, 11.77], [-5.65, -1.48, 11.84], [-5.25, -6.05, 12.02], [-6.74, -8.1, 12.18], [-10.44, -9.0, 12.85], [-7.82, -4.43, 12.81], [-8.94, -0.8, 13.59], [-10.38, -2.81, 13.74], [-10.03, -7.44, 13.85], [-6.7, -5.57, 13.9], [-9.31, -4.86, 13.93], [-7.42, -2.99, 13.98], [-7.77, -7.61, 14.09], [-6.33, -0.53, 14.24], [-7.82, -1.43, 14.99], [-10.43, -5.98, 14.99], [-9.31, -2.33, 15.74], [-7.87, -4.35, 15.89], [-8.22, -8.97, 16.0], [-6.33, -7.1, 16.04], [-8.94, -6.39, 16.08], [-5.61, -4.52, 16.13], [-5.26, -0.05, 16.24], [-6.7, -2.06, 16.39], [-10.43, -2.96, 17.14], [-7.82, -7.51, 17.14], [-8.94, -3.86, 17.88], [-10.38, -5.88, 18.04], [-10.03, -1.41, 18.15], [-6.7, -8.63, 18.19], [-9.31, -7.92, 18.23], [-7.42, -6.05, 18.28], [-7.77, -1.58, 18.39], [-6.33, -3.6, 18.54], [-7.82, -4.5, 19.29], [-10.43, -9.04, 19.29], [-9.31, -5.4, 20.03], [-7.87, -7.41, 20.19], [-8.22, -2.94, 20.3], [-6.33, -1.07, 20.34], [-8.94, -0.36, 20.38], [-5.61, -7.58, 20.43], [-5.26, -3.11, 20.54], [-6.7, -5.13, 20.69], [-10.43, -6.03, 21.43], [-7.82, -1.47, 21.46], [-8.93, -6.9, 22.13], [-10.41, -8.97, 22.28], [-10.06, -4.49, 22.54], [-6.66, -2.54, 22.49], [-9.29, -1.93, 22.62], [-7.45, -0.0, 22.58], [-7.77, -4.57, 22.58], [-6.31, -6.65, 22.85], [-7.82, -7.54, 23.52], [-10.48, -2.99, 23.79], [-9.37, -8.35, 24.18], [-7.83, -1.33, 24.5], [-8.24, -5.95, 24.46], [-6.35, -4.1, 24.52], [-8.94, -3.43, 24.93], [-5.6, -1.42, 24.81], [-5.4, -6.26, 24.95], [-6.8, -8.18, 25.02], [-10.3, -8.87, 25.63], [-7.73, -4.58, 25.47], [-8.89, -0.76, 26.35], [-10.06, -7.22, 26.58], [-6.95, -5.47, 26.71], [-7.92, -7.51, 27.16], [-12.88, -7.48, 7.51], [-2.82, -0.49, 7.29], [-10.67, -7.51, 7.69], [-12.12, -5.36, 7.9], [-5.37, -5.94, 8.68], [-2.63, -1.36, 8.74], [-14.08, -6.85, 9.29], [-5.11, -8.76, 9.51], [-4.75, -4.43, 9.49], [-1.61, -2.53, 9.56], [-4.14, -1.68, 9.63], [-12.55, -9.0, 9.75], [-12.99, -4.61, 9.77], [-11.48, -6.62, 10.12], [-13.02, -7.45, 10.78], [-5.23, -2.93, 10.54], [-14.53, -8.36, 11.45], [-2.66, -1.31, 11.65], [-13.47, -5.9, 11.72], [-11.53, -4.06, 11.71], [-3.73, -3.3, 11.77], [-10.87, -1.48, 11.84], [-10.47, -6.05, 12.02], [-11.96, -8.1, 12.18], [-5.23, -9.0, 12.85], [-2.61, -4.43, 12.81], [-3.73, -0.8, 13.59], [-5.16, -2.81, 13.74], [-4.82, -7.44, 13.85], [-11.92, -5.57, 13.9], [-4.1, -4.86, 13.93], [-2.21, -2.99, 13.98], [-12.99, -7.61, 14.09], [-1.12, -0.53, 14.24], [-2.61, -1.43, 14.99], [-5.21, -5.98, 14.99], [-4.1, -2.33, 15.74], [-2.66, -4.35, 15.89], [-13.43, -8.97, 16.0], [-11.55, -7.1, 16.04], [-3.73, -6.39, 16.08], [-10.83, -4.52, 16.13], [-0.05, -0.05, 16.24], [-1.49, -2.06, 16.39], [-5.21, -2.96, 17.14], [-13.04, -7.51, 17.14], [-3.73, -3.86, 17.88], [-5.16, -5.88, 18.04], [-4.82, -1.41, 18.15], [-11.92, -8.63, 18.19], [-14.53, -7.92, 18.23], [-12.64, -6.05, 18.28], [-2.56, -1.58, 18.39], [-11.55, -3.6, 18.54], [-2.61, -4.5, 19.29], [-5.21, -9.04, 19.29], [-4.1, -5.4, 20.03], [-13.09, -7.41, 20.19], [-3.0, -2.94, 20.3], [-1.12, -1.07, 20.34], [-3.73, -0.36, 20.38], [-10.83, -7.58, 20.43], [-10.48, -3.11, 20.54], [-11.92, -5.13, 20.69], [-5.2, -6.02, 21.46], [-2.6, -1.48, 21.47], [-14.15, -6.94, 22.11], [-5.18, -8.96, 22.3], [-4.81, -4.42, 22.42], [-11.89, -2.6, 22.51], [-4.06, -1.89, 22.6], [-2.21, 0.0, 22.55], [-13.02, -4.6, 22.61], [-11.58, -6.7, 22.81], [-13.1, -7.53, 23.56], [-5.19, -2.96, 23.72], [-14.6, -8.39, 24.25], [-2.76, -1.26, 24.57], [-13.58, -5.97, 24.42], [-11.6, -4.21, 24.74], [-3.71, -3.39, 24.87], [-10.97, -1.51, 24.8], [-10.45, -6.14, 24.66], [-12.0, -8.18, 25.12], [-10.38, -0.01, 25.59], [-13.12, -4.67, 25.56], [-3.64, -0.46, 26.49], [-5.1, -7.7, 26.78], [-13.24, -5.6, 27.0], [-13.3, -7.9, 27.09], [-9.51, -3.26, 53.25], [-11.24, -6.3, 51.46], [-7.76, -6.29, 51.52], [-9.52, -3.27, 49.68], [-7.77, -6.29, 47.9], [-11.25, -6.29, 46.12], [-9.51, -3.26, 46.12], [-7.77, -6.29, 44.33], [-9.51, -3.26, 42.55], [-11.25, -6.29, 40.77], [-7.77, -6.29, 40.77], [-9.51, -3.26, 38.98], [-7.77, -6.29, 37.2], [-11.25, -6.29, 35.41], [-9.51, -3.26, 35.41], [-7.77, -6.29, 33.63], [-9.86, -3.67, 31.78], [-11.21, -5.96, 28.99], [-7.89, -6.3, 30.17], [-9.66, -2.63, 27.91], [-4.29, -0.23, 53.25], [-6.03, -3.27, 51.46], [-2.54, -3.26, 51.52], [-4.3, -0.24, 49.68], [-2.56, -3.26, 47.9], [-6.03, -3.26, 46.12], [-4.29, -0.23, 46.12], [-2.56, -3.26, 44.33], [-4.29, -0.23, 42.55], [-6.03, -3.26, 40.77], [-2.56, -3.26, 40.77], [-4.29, -0.23, 38.98], [-2.56, -3.26, 37.2], [-6.03, -3.26, 35.41], [-4.29, -0.23, 35.41], [-2.56, -3.26, 33.63], [-4.37, 0.0, 31.46], [-6.24, -3.14, 31.01], [-2.64, -3.14, 30.25], [-4.78, -2.39, 27.61], [-4.29, -6.29, 53.25], [-0.81, -0.24, 51.46], [-7.76, -0.23, 51.52], [-4.3, -6.3, 49.68], [-7.77, -0.23, 47.9], [-0.82, -0.23, 46.12], [-4.29, -6.29, 46.12], [-7.77, -0.23, 44.33], [-4.29, -6.29, 42.55], [-0.82, -0.23, 40.77], [-7.77, -0.23, 40.77], [-4.29, -6.29, 38.98], [-7.77, -0.23, 37.2], [-0.82, -0.23, 35.41], [-4.29, -6.29, 35.41], [-7.77, -0.23, 33.63], [-3.81, -6.28, 31.83], [-0.78, -0.17, 30.39], [-7.66, -0.05, 29.92], [-4.95, -5.62, 28.57]], "largest_force_eV_per_A": 0.077}, "notes_on_the_results": {"warnings": ["GdAlO₃'s bare levels, and so the dipole, are those of its partly filled plane, and may be far from a real surface's. So may the line-up, where the crystals hardly bond.", "The joined cell has rearranged, moving an atom of O in GdAlO₃ by 1.3 Å and an atom of K in K₃Sb by 2.3 Å, and another search could end elsewhere."]}, "run_times": ["structure search with the learned potential PET-MAD and D3 (240 atoms): 1,151 s on 16 vCPUs (AMD EPYC).", "r²SCAN+rVV10 potentials and edges of a bulk crystal in our DFT code (20 atoms): 5 s on 16 vCPUs (AMD EPYC).", "HSE06 band edges of a bulk crystal in our DFT code (20 atoms): 28 s on 16 vCPUs (AMD EPYC).", "r²SCAN+rVV10 potentials and edges of a bulk crystal in our DFT code (8 atoms): 6 s on 16 vCPUs (AMD EPYC).", "HSE06 band edges of a bulk crystal in our DFT code (8 atoms): 23 s on 16 vCPUs (Intel Xeon).", "r²SCAN+rVV10 relaxation of a slab in our DFT code, 7 runs (180 to 240 atoms): 878 to 7,163 s each on 16 vCPUs (Intel Xeon).", "r²SCAN+rVV10 single point of a slab in our DFT code, 2 runs (240 atoms): 2,537 to 2,704 s each on 60 vCPUs (Intel Xeon).", "r²SCAN+rVV10 single point of a slab in our DFT code, 2 runs (180 atoms): 1,402 to 1,697 s each on 16 vCPUs (Intel Xeon).", "r²SCAN+rVV10 relaxation of a slab in our DFT code (60 atoms): 76 s on 16 vCPUs (Intel Xeon).", "r²SCAN+rVV10 single point of a slab in our DFT code (60 atoms): 161 s on 16 vCPUs (Intel Xeon)."]}